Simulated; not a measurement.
{"material": "amorphous Si₅₈Al₂₄Y₁₈ oxynitride with 6% N", "family": "silicate, aluminate and oxynitride glasses", "design": {"Al": 24, "Mg": 0, "Sr": 0, "La": 0, "Y": 18, "Sc": 0, "Ta": 0, "Ti": 0, "nitrogen": 6}, "nominal_atomic_percent": {"Si": 21.18, "Al": 8.77, "Y": 6.57, "O": 59.67, "N": 3.81}, "method": "One small cell of this glass, which a learned potential quenched from the melt. r²SCAN in the DFT code relaxed the atoms without spin, in a cell whose volume the potential had set, and HSE06 was run on the result. A gap lies between a cell's highest filled and lowest empty levels at Γ, so tail and defect states count. The formation energy is from the elements' crystals and O₂ and N₂ molecules, with no correction. The quench is many orders of magnitude faster than any real melt's, and the glass has no hydrogen or pores, so a deposited film may be denser or lighter. This composition may crystallise, unmix or lose nitrogen when it is really melted.", "check_against_measurements": "None of these values has been checked against measurements.", "atoms_in_the_cell": {"Al": 8, "N": 3, "O": 49, "Si": 17, "Y": 5}, "shows_crystalline_order": false, "formation_energy_ev_per_atom": -2.974, "r2scan_gap_ev": 3.799, "hse06_gap_ev": 4.827, "relaxation": {"converged": true, "steps": 7, "energy_change_ev": -0.127, "largest_force_left_ev_per_angstrom": 0.03}, "structure_from_the_learned_potential": {"cubic_cell_side_angstrom": 10.331, "positions_angstrom": {"Al": [[1.365, 2.934, 8.014], [6.117, 9.057, 3.609], [6.055, 0.984, 1.221], [1.833, 5.831, 10.282], [4.135, 1.828, 6.634], [2.322, 3.452, 5.193], [5.173, 6.896, 5.517], [7.448, 0.532, 6.076]], "N": [[8.766, 1.666, 5.46], [9.014, 3.841, 1.404], [4.23, 1.318, 0.814]], "O": [[7.517, 1.601, 1.906], [1.121, 2.257, 4.826], [6.868, 6.982, 5.88], [10.263, 5.889, 2.717], [3.993, 7.442, 6.773], [1.457, 10.075, 0.39], [10.246, 9.284, 2.418], [8.041, 6.306, 0.603], [0.496, 1.475, 7.35], [3.295, 8.678, 9.053], [9.855, 6.544, 5.105], [8.336, 4.255, 9.14], [4.051, 2.814, 4.918], [8.88, 1.577, 10.068], [1.575, 7.568, 0.389], [9.186, 3.851, 4.12], [0.193, 4.227, 7.738], [7.581, 5.549, 2.963], [3.675, 8.99, 1.281], [10.322, 1.513, 1.908], [0.409, 10.098, 5.456], [2.344, 0.284, 2.774], [4.465, 1.801, 8.497], [8.842, 8.596, 6.694], [7.36, 9.673, 4.689], [6.617, 8.276, 8.126], [4.639, 3.763, 0.009], [2.22, 2.736, 9.562], [1.548, 7.63, 4.022], [8.104, 4.099, 6.532], [2.58, 6.118, 8.727], [4.897, 5.301, 4.924], [1.78, 4.974, 4.572], [5.821, 1.03, 6.452], [4.779, 8.255, 4.416], [6.631, 3.244, 4.55], [2.708, 3.079, 6.886], [3.411, 0.185, 6.6], [1.586, 8.182, 7.197], [6.992, 8.025, 2.384], [5.283, 0.044, 2.673], [2.887, 5.244, 1.186], [5.478, 5.993, 1.289], [0.054, 5.677, 10.257], [9.127, 9.319, 9.725], [8.646, 6.349, 7.817], [8.022, 0.417, 7.839], [6.607, 0.135, 10.075], [4.788, 3.903, 2.669]], "Si": [[8.994, 4.747, 7.7], [5.16, 3.87, 4.264], [8.116, 0.271, 9.441], [8.138, 3.21, 5.182], [8.952, 4.929, 0.112], [0.811, 6.194, 4.201], [2.533, 8.827, 0.179], [0.883, 0.172, 1.931], [0.106, 1.391, 5.695], [7.684, 7.522, 7.171], [6.896, 6.496, 1.834], [8.916, 2.123, 1.285], [4.405, 4.731, 1.31], [2.842, 7.459, 7.916], [9.027, 4.78, 2.85], [3.8, 2.412, 9.868], [3.779, 0.166, 1.934]], "Y": [[2.715, 9.035, 5.223], [0.056, 9.626, 7.772], [5.22, 9.941, 8.132], [9.367, 8.551, 4.548], [9.76, 7.81, 0.853]]}}, "structure_relaxed_by_dft": {"cubic_cell_side_angstrom": 10.331, "positions_angstrom": {"Al": [[1.365, 2.964, 7.991], [6.114, 9.062, 3.623], [6.076, 1.028, 1.241], [1.85, 5.789, 10.286], [4.13, 1.832, 6.629], [2.326, 3.446, 5.172], [5.164, 6.881, 5.507], [7.454, 0.526, 6.072]], "N": [[8.769, 1.675, 5.476], [9.013, 3.846, 1.415], [4.251, 1.346, 0.78]], "O": [[7.544, 1.625, 1.938], [1.129, 2.241, 4.808], [6.849, 6.986, 5.885], [10.215, 5.916, 2.75], [3.945, 7.421, 6.748], [1.484, 10.06, 0.365], [10.265, 9.284, 2.391], [8.062, 6.291, 0.638], [0.513, 1.486, 7.336], [3.295, 8.642, 9.057], [9.815, 6.47, 5.172], [8.367, 4.24, 9.142], [4.056, 2.806, 4.894], [8.903, 1.584, 10.073], [1.593, 7.536, 0.407], [9.186, 3.858, 4.134], [0.182, 4.247, 7.69], [7.545, 5.52, 2.986], [3.696, 8.991, 1.277], [0.011, 1.511, 1.893], [0.401, 10.092, 5.474], [2.355, 0.317, 2.727], [4.465, 1.837, 8.482], [8.823, 8.592, 6.676], [7.362, 9.678, 4.676], [6.604, 8.314, 8.101], [4.667, 3.794, 10.321], [2.234, 2.821, 9.549], [1.446, 7.637, 4.094], [8.07, 4.121, 6.525], [2.579, 6.076, 8.724], [4.894, 5.3, 4.878], [1.78, 4.976, 4.578], [5.823, 1.012, 6.468], [4.775, 8.26, 4.422], [6.629, 3.222, 4.547], [2.71, 3.082, 6.863], [3.432, 0.179, 6.607], [1.56, 8.164, 7.226], [7.002, 8.007, 2.409], [5.285, 0.058, 2.657], [2.901, 5.231, 1.206], [5.474, 6.006, 1.299], [0.063, 5.668, 10.254], [9.139, 9.327, 9.72], [8.602, 6.352, 7.843], [8.051, 0.424, 7.846], [6.632, 0.177, 10.098], [4.822, 3.883, 2.643]], "Si": [[8.978, 4.761, 7.687], [5.165, 3.86, 4.247], [8.127, 0.287, 9.44], [8.132, 3.211, 5.19], [8.96, 4.919, 0.113], [0.767, 6.172, 4.254], [2.551, 8.799, 0.18], [0.895, 0.168, 1.9], [0.107, 1.398, 5.687], [7.66, 7.525, 7.169], [6.897, 6.483, 1.856], [8.935, 2.128, 1.285], [4.423, 4.729, 1.305], [2.82, 7.421, 7.916], [9.005, 4.781, 2.87], [3.812, 2.462, 9.838], [3.793, 0.186, 1.894]], "Y": [[2.701, 8.998, 5.282], [0.028, 9.642, 7.748], [5.204, 9.968, 8.152], [9.39, 8.495, 4.561], [9.766, 7.805, 0.84]]}}, "run_times": ["a learned potential's quench at 7 K/ps in LAMMPS, 4 melts to a run, 4 runs (397 to 402 atoms): 4,144 to 4,411 s each on 4 vCPUs (AMD EPYC).", "a learned potential's quench of 6 small cells in LAMMPS (82 atoms): 266 s on 4 vCPUs (AMD EPYC).", "r²SCAN relaxation, 6 runs (77 to 82 atoms): 25 to 82 s each on 16 vCPUs (AMD EPYC, Intel Xeon).", "r²SCAN single point, 6 runs (77 to 82 atoms): 6 to 16 s each on 16 vCPUs (AMD EPYC, Intel Xeon).", "HSE06 single point, 6 runs (77 to 82 atoms): 13 to 32 s each on 16 vCPUs (AMD EPYC, Intel Xeon)."]}